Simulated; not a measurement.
{"what": "One Ar atom of 25 eV hits α-quartz SiO₂(0001) with 9.7 geminal silanols per nm², along the normal, as an ion from a plasma would", "aimed_at": "point 1 of an evenly scattered sequence", "series": "Other records change one of the energy, the projectile, the angle, the aim and the surface.", "method": "Born–Oppenheimer dynamics on r²SCAN forces from plane-wave PAW DFT in VASP, at a cutoff of 400 eV, with the PAW files Si_GW, O_GW_new, H_GW and Ar_GW, the Γ point, Gaussian smearing of 0.08 eV and no dipole correction. Our script moved the atoms by velocity Verlet, with a varying time step. The slab was relaxed in r²SCAN, to forces of 0.04 eV/Å, and starts at rest, with no thermal or zero-point motion. The Ar arrives as a neutral atom with 25 eV far from the surface, and stands for an ion that has been neutralised on its way in. The atoms at the slab's back are on weak springs, with friction and a mass of at least 16 daltons, so that they take up the shock as a deep solid would. Atoms over 4.8 Å to the side of the first contact have a weaker friction, which takes up what would have spread sideways, unless the projectile has touched them or they're off their sites. Spin-polarised states are tried as atoms come loose. They're also tried every 70 steps while a bond is broken. If a trial's state is lower, and the atom or group that gains the moment is loose, that gets the difference back as motion, having been pulled back by too high a state. Otherwise the difference is lost. Whatever comes clear of the slab is taken out of the cell, and its energy is corrected for the rest of its way by calculating it and the slab apart. The run ends 60 fs after the last atom had 1 eV or was on its way out, or at a limit of time or steps. It goes on for up to 510 fs after the hardest collision while a halogen, or a projectile heavier than He, is driven in and most of the energy is potential, since it may then rebound. If a bond has changed, an atom other than H is over 2 Å from its place, or the slab has gained or lost an atom, it's then relaxed with its back held, which is a sudden quench.", "surface": "The slab was cut from the bulk crystal, with five planes of Si. Its lowest layers are held at the bulk's places, and their cut bonds are capped with OH. Its top was annealed with the learned potential PET-MAD-S 1.6, and r²SCAN+rVV10 then chose among several forms. The cell is Si₃₅O₈₄H₂₈, over 144 Å², and 9.3 Å thick. Here only 49 atoms count as its back, and the rest are free.", "known_errors": "This is one trajectory, and no yield or mean. The first collision changes smoothly with the aim and the energy, but what leaves and what damage stays can change wholly with a shift of a few tenths of an Å, as a real surface's vibrations would bring. The surface is undamaged, where one under a plasma is soon disordered. The electrons stay in their ground state, so an ion's neutralisation energy and any heating of the electrons are left out. Along the part of its path that lies no more than 1 Å outside the slab, Lindhard and Scharff's formula puts the projectile's loss to them at 1.1 eV (4% of its energy), which is only a rough guide for so slow an atom, and ignores the slab's gap, which should lessen it. The usual cells' sizes and frictions were tested with the learned potential NEP89 and a ZBL repulsion, on 780 impacts of Ar at 25 to 75 eV on 13 surfaces, against cells of about 800 to 1,500 atoms, which for the amorphous ones were wider but no deeper. The projectile's fate was the same in 97%, and the energy that it kept differed by a mean 0.4% of the impact's. Where either cell lost an atom off its top, both lost as many in about 70%. The counts of broken bonds differed by 28% of their mean. This sort of impact hasn't been checked against measurements.", "doubts": ["Some of these results are doubtful; see the notes after them."], "depths": "Depths count down from the host's top, which is the highest atom of its own elements in the slab at rest, outside any loose molecule, and are negative above that. Bonds are judged by distance.", "first_atoms_near_the_line_of_flight_in_r²SCAN": [{"atom": "O", "depth_Å": 0.0, "off_the_line_by_Å": 1.53, "bonded_to": "1 Si and 1 H", "its_shortest_bond_Å": 0.99, "Bader_charge_e": -1.55}, {"atom": "H", "depth_Å": 0.08, "off_the_line_by_Å": 1.77, "bonded_to": "1 O", "its_shortest_bond_Å": 0.99, "Bader_charge_e": 0.74}, {"atom": "Si", "depth_Å": 0.99, "off_the_line_by_Å": 1.4, "bonded_to": "4 O", "its_shortest_bond_Å": 1.62, "Bader_charge_e": 3.21}, {"atom": "O", "depth_Å": 1.47, "off_the_line_by_Å": 0.81, "bonded_to": "2 Si", "its_shortest_bond_Å": 1.62, "Bader_charge_e": -1.62}], "outcome_in_r²SCAN": "The Ar is reflected, and keeps 2.46 eV (9.9% of its energy). Nothing else leaves within 345 fs. No bond is left broken or new.", "the_trajectory_in_r²SCAN": {"fs": 345, "steps": 252, "the_projectile's_greatest_depth_Å": 1.0, "its_closest_approaches_Å": {"H": 1.81, "O": 1.75, "Si": 1.92}, "what_came_clear": [{"what": "Ar", "through": "the top", "clear_after_fs": 256, "kinetic_energy_far_away_eV": 2.46, "degrees_from_the_normal": 17, "turned_by_degrees": 163, "cost_of_the_rest_of_its_way_when_taken_out_eV": 0.02}], "greatest_kinetic_energy_of_one_of_the_slab's_atoms_eV": {"Si": {"in_the_trajectory": 1.75, "from_a_head-on_collision_of_two_free_atoms": 24.24}, "O": {"in_the_trajectory": 7.1, "from_a_head-on_collision_of_two_free_atoms": 20.42}, "H": {"in_the_trajectory": 1.09, "from_a_head-on_collision_of_two_free_atoms": 2.4}}, "where_the_energy_is_at_the_end_eV": {"the_motion_of_all_that_left": 2.46, "the_motion_of_all_that_stayed": 5.81, "potential_energy": 7.92, "taken_up_by_friction": 9.72, "lost_by_the_total's_error": -0.91}, "some_steps": {"columns": ["fs", "the projectile's depth, Å", "its kinetic energy, eV", "its nearest atom, Å", "the slab's kinetic energy, eV", "the potential energy, eV"], "rows": [[1.2, -2.97, 25.01, "O 3.34", 0.0, -0.02], [7.1, -2.32, 24.9, "O 2.78", 0.0, 0.09], [13.0, -1.68, 24.06, "O 2.29", 0.03, 0.88], [19.0, -1.05, 21.22, "O 1.97", 0.53, 3.22], [25.3, -0.44, 16.96, "O 2.02", 2.52, 5.46], [32.4, 0.09, 9.66, "O 1.75", 5.16, 10.15], [33.9, 0.18, 8.22, "O 1.76", 6.11, 10.66], [46.9, 0.65, 4.38, "Si 2.41", 9.41, 11.18], [106.0, 0.8, 0.88, "H 2.24", 10.76, 12.87], [163.2, -0.1, 0.8, "O 2.55", 10.23, 11.45], [212.1, -1.3, 2.22, "H 2.01", 8.25, 10.21], [248.9, -2.51, 2.49, "O 3.57", 8.15, 8.82], [289.4, null, null, null, 7.33, 8.37], [329.9, null, null, null, 7.02, 7.23]]}}, "the_hardest_collision": {"about": "The step with the greatest force on the projectile, before anything had left. Its potential energy counts from the slab at rest and the projectile far away, and is a single point in each method on r²SCAN's structures.", "fs": 32.4, "depth_Å": 0.09, "nearest_atom": "O", "distance_Å": 1.75, "r²SCAN_force_eV_per_Å": 20.3, "the_projectile's_kinetic_energy_eV": 9.66, "potential_energy_eV": {"r²SCAN": 10.15, "r²SCAN+rVV10": 9.96, "PBEsol": 9.62, "RPBE": 10.9}, "the_methods'_spread": "1.28 eV, which is 5% of the impact's energy"}, "starting_structure": {"about": "36 atoms at and beneath the first contact, relaxed in r²SCAN. All places are in Cartesian Å, with x and y from the aim, and z from the host's top. The line of flight crosses x = y = 0 at z = 2.02.", "cell": [[6.439, 11.153, 0.0], [-12.878, 0.0, 0.0], [0.0, 0.0, 23.3]], "r²SCAN_gap_on_these_k-points_eV": 6.46, "atoms": ["H 1.25 2.60 0.00", "O -1.48 -0.39 0.00", "H -2.44 -0.60 -0.01", "H 2.16 -2.19 -0.01", "O 2.21 2.81 0.00", "O 3.13 -1.97 -0.01", "H -1.12 1.37 -0.08", "H -0.20 -3.41 -0.08", "H 3.48 -0.22 -0.08", "O 3.89 0.67 -0.24", "O -4.38 -0.92 -0.24", "O -0.71 2.26 -0.24", "O 0.21 -2.53 -0.24", "Si -0.53 -1.29 -0.99", "Si 3.15 1.90 -0.99", "Si -1.45 3.49 -0.99", "Si 4.07 -2.88 -0.99", "O 0.72 -0.38 -1.47", "O -3.88 1.23 -1.47", "O -0.20 4.41 -1.47", "O -2.96 -3.56 -1.48", "O 2.26 1.51 -2.29", "O -1.41 -1.67 -2.30", "O -2.33 3.11 -2.30", "O 3.19 -3.26 -2.30", "Si 1.19 0.42 -2.80", "Si -2.49 -2.76 -2.81", "Si -3.41 2.02 -2.80", "O -0.09 1.11 -3.50", "O 0.84 -3.66 -3.51", "O -3.76 -2.07 -3.51", "O 1.91 -0.53 -3.90", "O -2.70 1.06 -3.90", "Si -1.25 0.86 -4.60", "Si 3.35 -0.73 -4.60", "O -1.22 -0.64 -5.20"]}, "notes_on_the_results": {"doubts": ["The total energy rose by up to 0.91 eV (4% of the impact's energy)."]}, "run_times": ["r²SCAN relaxation in VASP (147 atoms): 2,032 s on 32 vCPUs (AMD EPYC).", "single points of a free atom or molecule in VASP, in several spin states (r²SCAN) (1 atoms): 32 s on 16 vCPUs (AMD EPYC).", "a leg of a r²SCAN trajectory in VASP, 2 runs (148 atoms): 4,212 to 7,243 s each on 32 vCPUs (AMD EPYC, Intel Xeon).", "single points in VASP (r²SCAN, r²SCAN+rVV10, PBEsol, RPBE), 2 runs (147 to 148 atoms): 228 to 234 s each on 32 vCPUs (AMD EPYC).", "single points of a free atom or molecule in VASP, in several spin states (r²SCAN, r²SCAN+rVV10, PBEsol, RPBE) (1 atoms): 54 s on 16 vCPUs (AMD EPYC).", "r²SCAN single point in VASP, with Bader's charges by critic2 (147 atoms): 183 s on 32 vCPUs (Intel Xeon)."]}